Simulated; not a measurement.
{"title": "Diffusion of I through θ-TaN, as an interstitial", "series": ["I in conducting nitrides, between the sites", "Light impurities in θ-TaN, between the sites"], "method": "Plane-wave PAW DFT in VASP 6.6.1, in a neutral periodic cell of the ideal crystal, of fixed size, with no spin–orbit coupling. The supercells have no spin, though PBEsol tested the guest's main structures for a moment. The learned potentials PET-OMat-S 1.0 and PET-MAD-S 1.6 proposed structures and shaped the optimiser's steps, and give none of the values. r²SCAN relaxed them with quicker settings: a coarse 2×2×2 k-mesh, a smearing of 0.2 eV, a cutoff of 400 eV, and softer PAW datasets, some with fewer semicore shells. Those also gave the guest's force constants, by central differences with the host held still. Its final energies are single points at 500 eV, with the recommended or harder datasets, on a 5×5×5 mesh in the coarse mesh's density (Harris's energy), extrapolated from a smearing of 0.1 eV to none. For those each structure was given any symmetry that it had within 0.1 Å, and stretched to those datasets' lattice, which was relaxed at 800 eV. r²SCAN+rVV10, PBEsol and RPBE gave single points at those structures on the coarse mesh, stretched to each one's own lattice (for r²SCAN+rVV10 only to first order, by the pressure), and take r²SCAN's correction for the mesh and its force constants. Each relaxed its own gases and elements.", "search": "Between them the potentials found 42 forms and tried 311 paths. r²SCAN's runs on those that could matter numbered 85 for single points, 2 for relaxations and 10 for searches for saddles. Each new saddle that converged was followed down to its ends. Twenty random cases were searched again, harder and from another seed but with the same potentials. They gave no path that was over 0.02 eV (1%) lower. The guest may push out a host atom that stays near, but the crystal has no other defect. In a real film, grain boundaries are often much faster than the lattice.", "definitions": "A migration barrier is the highest saddle of the lowest path found on which the guest can travel without end in those directions, over its lowest form. Directions are on the conventional cell's three axes. The diffusivity is a lone interstitial's, from harmonic transition-state theory for each hop found, summed over the crystal's network of them. It counts only the guest's own vibrations, and leaves out the host's, tunnelling, recrossing, expansion, melting and changes of phase. The theory fails where a barrier is under a few kT, and an error of 0.1 eV is 0.75 decades at 400 °C. The activation energy and D₀ are those of the tangent to ln D against 1/kT. The permeability is the interstitials' steady flux times a film's thickness, with 1 bar of each named gas on one side and no guest on the other. It assumes a dilute solution, surfaces in equilibrium with the gases, and that no compound of the guest forms, so under a reactive gas it's only a coefficient, to be scaled down to the guest's real activity. A relaxation volume is the defect's swelling of the crystal at a fixed shape: the rise in the cell's pressure times its volume, over the bulk modulus for an even scaling of the perfect crystal. A free crystal's can differ much where the crystal is anisotropic or its atoms shift under pressure, and a small one even in sign. The strain energy is roughly what the even swelling would release, and hasn't been taken off.", "known_errors": "We found no sound measurement for this sort of guest and host, so these values are unchecked. In tests, a still finer mesh moved barriers by up to 0.04 eV (3%) in eight cases, harder datasets at 600 eV by up to 0.01 eV (1%) in six, and a self-consistent density by as much in five. The fine mesh's own correction can be 0.2 eV (about 10%), so the path that the coarse one chose may not be quite the lowest. The cell's size wasn't tested. Relaxation volumes come from the coarse mesh, and were up to 12% off for five interstitials, and probably about 20% for copper's vacancy, though one doubtful test gave 50%. A hop that seemed to lie well under the highest had only one single point, which can miss its top.", "doubts": ["Some of these results are doubtful; see the notes after them."], "host": {"name": "θ-TaN", "structure": "WC type", "space_group": "P-6m2 (187)", "r²SCAN lattice constants, Å": [2.94, 2.94, 2.888], "r²SCAN bulk modulus, under a uniform stretch with no relaxation, GPa": 361, "supercell": "128 sites, about 12 Å or more from their images", "formation energy, eV per atom": {"r²SCAN": -1.31, "r²SCAN+rVV10": -1.39, "PBEsol": -1.33, "RPBE": -0.95}, "r²SCAN mean Bader charges, e": {"Ta": 1.62, "N": -1.62}}, "traps": "In r²SCAN, the N vacancy binds this guest by 8.40 eV. In r²SCAN, the Ta vacancy binds this guest by 10.45 eV. With vacancies in equilibrium, r²SCAN has at most about 10^-51 of the guests as interstitials at 400 °C. So a measured diffusivity would be that much lower, unless the guest moves faster with vacancies, which wasn't calculated. Such traps lower the effective diffusivity, but not the steady permeation by interstitials.", "values": {"migration barrier within the (0 0 1) plane, eV": {"static": {"r²SCAN": 5.52, "r²SCAN+rVV10": 5.58, "PBEsol": 5.12, "RPBE": 4.95}, "with zero-point energies": {"r²SCAN": 5.5, "r²SCAN+rVV10": 5.57, "PBEsol": 5.11, "RPBE": 4.93}}, "migration barrier in all three dimensions, eV": {"static": {"r²SCAN": 7.15, "r²SCAN+rVV10": 7.25, "PBEsol": 6.98, "RPBE": 6.67}, "with zero-point energies": {"r²SCAN": 7.14, "r²SCAN+rVV10": 7.24, "PBEsol": 6.97, "RPBE": 6.66}}, "agreement": "r²SCAN, r²SCAN+rVV10, PBEsol and RPBE put the lowest static barrier from 4.95 to 5.58 eV, a spread of 11% of r²SCAN's value.", "diffusivity in the fastest direction": {"direction, in r²SCAN at 400 °C": "within the (0 0 1) plane", "log₁₀ D, with D in m²/s": {"100 °C": {"r²SCAN": -81.4, "r²SCAN+rVV10": -82.2, "PBEsol": -76.1, "RPBE": -73.7}, "400 °C": {"r²SCAN": -48.3, "r²SCAN+rVV10": -48.7, "PBEsol": -45.3, "RPBE": -44.0}, "800 °C": {"r²SCAN": -33.0, "r²SCAN+rVV10": -33.2, "PBEsol": -31.0, "RPBE": -30.2}}, "activation energy at 400 °C, eV": {"r²SCAN": 5.5, "r²SCAN+rVV10": 5.56, "PBEsol": 5.11, "RPBE": 4.95}, "log₁₀ D₀ at 400 °C, with D₀ in m²/s": {"r²SCAN": -7.1, "r²SCAN+rVV10": -7.1, "PBEsol": -7.0, "RPBE": -7.0}}, "diffusivity in the slowest direction": {"direction, in r²SCAN at 400 °C": "along [0 0 1]", "log₁₀ D, with D in m²/s": {"100 °C": {"r²SCAN": -103.6, "r²SCAN+rVV10": -104.9, "PBEsol": -101.3, "RPBE": -97.1}, "400 °C": {"r²SCAN": -60.6, "r²SCAN+rVV10": -61.3, "PBEsol": -59.3, "RPBE": -57.0}, "800 °C": {"r²SCAN": -40.6, "r²SCAN+rVV10": -41.1, "PBEsol": -39.8, "RPBE": -38.4}}, "activation energy at 400 °C, eV": {"r²SCAN": 7.15, "r²SCAN+rVV10": 7.25, "PBEsol": 6.98, "RPBE": 6.67}, "log₁₀ D₀ at 400 °C, with D₀ in m²/s": {"r²SCAN": -7.1, "r²SCAN+rVV10": -7.1, "PBEsol": -7.1, "RPBE": -7.1}}, "log₁₀ of the permeability in the fastest direction, in atoms m⁻¹ s⁻¹": {"under I₂": {"100 °C": {"r²SCAN": -275.4, "r²SCAN+rVV10": -274.7, "PBEsol": -260.2, "RPBE": -258.6}, "400 °C": {"r²SCAN": -145.3, "r²SCAN+rVV10": -144.8, "PBEsol": -136.8, "RPBE": -135.9}, "800 °C": {"r²SCAN": -84.9, "r²SCAN+rVV10": -84.6, "PBEsol": -79.5, "RPBE": -78.9}}, "under HI and H₂": {"100 °C": {"r²SCAN": -277.1, "r²SCAN+rVV10": -276.3, "PBEsol": -262.0, "RPBE": -259.8}, "400 °C": {"r²SCAN": -146.4, "r²SCAN+rVV10": -145.9, "PBEsol": -138.0, "RPBE": -136.8}, "800 °C": {"r²SCAN": -85.7, "r²SCAN+rVV10": -85.4, "PBEsol": -80.4, "RPBE": -79.6}}}}, "the lowest form, in r²SCAN": {"form": "The guest is on a site of N, 0.06 Å from its centre. An atom of N (2.3 Å from the guest) lies off the sites, or shares one.", "guest's nearest atoms' distances, Å": {"N": [2.29, 2.93, 2.94, 2.94], "Ta": [2.42, 2.44, 2.46, 2.46, 2.53, 2.53]}, "guest's Bader charge, e": -0.46, "guest's Bader volume, Å³": 17.0, "quanta of the guest's vibrations, meV": [33, 35, 38], "relaxation volume, Å³": 31.3, "strain energy of the fixed cell, eV": 0.8, "atoms around the guest (x y z from it, Å)": "N -1.48 -0.85 -1.53; Ta 1.60 0.92 1.56; Ta 1.57 0.91 -1.64; Ta -1.70 0.91 1.53; Ta -0.06 -1.93 1.53; Ta -1.70 1.04 -1.57; Ta 0.05 -1.99 -1.57; N -0.05 -0.03 2.93; N 1.46 2.55 -0.03; N 2.94 -0.01 -0.03; N 1.45 -2.65 -0.01; N -1.57 2.58 -0.01; N 0.09 0.05 -3.09; N -1.52 -2.72 0.08; N -3.12 0.05 0.08"}, "the highest saddle for travel within the (0 0 1) plane, in r²SCAN": {"on a hop in which": "an atom of N moves 1.48 Å", "form": "The guest lies 1.07 Å from the nearest site, which is one of Ta. Sites with no atom of their own within 0.7 Å: Ta (1.1 Å from the guest), N (1.2 Å from the guest), Ta (3.7 Å from the guest). An atom of N (2.2 Å from the guest) lies off the sites, or shares one. An atom of Ta (2.4 Å from the guest) lies off the sites, or shares one. An atom of Ta (4.6 Å from the guest) lies off the sites, or shares one.", "guest's nearest atoms' distances, Å": {"N": [2.25, 2.38, 2.59, 2.59], "Ta": [2.39, 2.42, 2.55, 2.72]}, "guest's Bader charge, e": -0.14, "guest's Bader volume, Å³": 17.5, "quanta of the guest's vibrations, meV": [18, 31, 41], "relaxation volume, Å³": 36.5, "strain energy of the fixed cell, eV": 1.08, "atoms around the guest (x y z from it, Å)": "N -1.63 -1.23 0.92; N 0.78 2.10 0.80; Ta 0.94 0.29 2.17; Ta 0.86 0.12 -2.26; Ta -2.44 0.09 -0.74; N -1.04 -0.85 -2.21; N 2.36 -0.74 0.77; Ta -0.84 -2.47 -0.77; Ta -0.76 2.76 -0.76; N -2.27 1.88 0.69; Ta -2.24 0.24 2.16; N 0.70 2.14 -2.18; Ta -0.72 -2.45 2.16; Ta 2.21 -2.41 -0.78; N 0.70 -3.23 0.67; N 2.52 -0.90 -2.23"}, "the highest saddle for travel in all three dimensions, in r²SCAN": {"on a hop in which": "an atom of N moves 1.78 Å", "form": "The guest lies 0.71 Å from the nearest site, which is one of N. Site with no atom of its own within 0.7 Å: N (0.7 Å from the guest). An atom of N (1.8 Å from the guest) lies off the sites, or shares one.", "guest's nearest atoms' distances, Å": {"N": [1.83, 2.35], "Ta": [2.35, 2.35, 2.36]}, "guest's Bader charge, e": 0.35, "guest's Bader volume, Å³": 16.0, "quanta of the guest's vibrations, meV": [34, 36, 42], "relaxation volume, Å³": 37.0, "strain energy of the fixed cell, eV": 1.12, "atoms around the guest (x y z from it, Å)": "N -0.34 -0.19 1.79; Ta 0.08 -2.16 -0.92; Ta -1.83 1.15 -0.92; N 0.07 0.04 -2.35; Ta 1.91 1.11 -0.84; Ta 1.51 0.87 2.29; Ta 0.18 -1.95 2.27; Ta -1.60 1.13 2.27; N -2.96 0.07 0.71; N -1.42 -2.59 0.71; N 1.58 -2.61 0.71; N -1.47 2.67 0.71; N 3.05 0.03 0.72; N 1.55 2.63 0.72; Ta -2.89 -1.67 -0.75"}, "path": {"about": "These hops can be repeated without end, with any steps between forms that differ by under 0.35 Å, which are taken to have no barrier and aren't listed. Energies here are r²SCAN's with the quicker settings, which can be 0.1 eV or more off, over form A, which is the lowest. A form with no energy wasn't fully relaxed in DFT, and its shape may be a learned potential's.", "forms": {"A": {"energy, eV": 0.0, "form": "The guest is on a site of N, 0.06 Å from its centre. An atom of N (2.3 Å from the guest) lies off the sites, or shares one.", "guest's nearest atoms' distances, Å": {"N": [2.29, 2.93, 2.94, 2.94], "Ta": [2.42, 2.44, 2.46, 2.46, 2.53, 2.53]}}, "B": {"energy, eV": null, "form": "The guest is on a site of N, 0.08 Å from its centre. Site with no atom of its own within 0.7 Å: N (2.8 Å from the guest). An atom of N (2.9 Å from the guest) lies off the sites, or shares one. An atom of N (2.9 Å from the guest) lies off the sites, or shares one.", "guest's nearest atoms' distances, Å": {"Ta": [2.48, 2.48, 2.48, 2.49, 2.49, 2.5], "N": [2.88, 2.88, 2.97, 2.97, 3.0, 3.02, 3.02, 3.03, 3.03]}}, "C": {"energy, eV": null, "form": "The guest lies 1.11 Å from the nearest site, which is one of N. Sites with no atom of their own within 0.7 Å: N (1.1 Å from the guest), Ta (1.1 Å from the guest), Ta (3.8 Å from the guest). An atom of N (2.4 Å from the guest) lies off the sites, or shares one. An atom of Ta (2.5 Å from the guest) lies off the sites, or shares one. An atom of Ta (4.7 Å from the guest) lies off the sites, or shares one.", "guest's nearest atoms' distances, Å": {"Ta": [2.38, 2.45, 2.59, 2.59], "N": [2.42, 2.54, 2.54, 2.58]}}, "D": {"energy, eV": null, "form": "The guest is on a site of N, 0.69 Å from its centre. Sites with no atom of their own within 0.7 Å: Ta (1.5 Å from the guest), Ta (4.1 Å from the guest). An atom of N (2.6 Å from the guest) lies off the sites, or shares one. An atom of Ta (2.6 Å from the guest) lies off the sites, or shares one. An atom of Ta (4.8 Å from the guest) lies off the sites, or shares one.", "guest's nearest atoms' distances, Å": {"Ta": [2.39, 2.51, 2.51, 2.56, 2.87, 2.87], "N": [2.59, 2.67, 2.69, 2.69, 3.08, 3.09]}}, "E": {"energy, eV": null, "form": "The guest lies 1.0 Å from the nearest site, which is one of Ta. Sites with no atom of their own within 0.7 Å: Ta (1.0 Å from the guest), Ta (3.7 Å from the guest). An atom of Ta (2.4 Å from the guest) lies off the sites, or shares one. An atom of Ta (4.6 Å from the guest) lies off the sites, or shares one.", "guest's nearest atoms' distances, Å": {"N": [2.0, 2.2], "Ta": [2.38, 2.39]}}, "F": {"energy, eV": null, "form": "The guest lies 1.23 Å from the nearest site, which is one of Ta. Sites with no atom of their own within 0.7 Å: Ta (1.2 Å from the guest), N (1.3 Å from the guest). An atom of N (2.0 Å from the guest) lies off the sites, or shares one. An atom of Ta (2.4 Å from the guest) lies off the sites, or shares one.", "guest's nearest atoms' distances, Å": {"N": [1.97, 2.14], "Ta": [2.38, 2.38]}}}, "hops": [{"from": "A", "to": "B", "top, eV": null, "note": "No saddle was shown to join these forms. The path is a learned potential's or a straight one, which DFT checked only by single points."}, {"from": "B", "to": "A", "top, eV": null, "note": "No saddle was shown to join these forms. The path is a learned potential's or a straight one, which DFT checked only by single points."}, {"from": "A", "to": "C", "top, eV": null, "note": "No saddle was shown to join these forms. The path is a learned potential's or a straight one, which DFT checked only by single points."}, {"from": "C", "to": "D", "top, eV": null, "note": "No saddle was shown to join these forms. The path is a learned potential's or a straight one, which DFT checked only by single points."}, {"from": "D", "to": "E", "in which": "an atom of N moves 1.48 Å", "top, eV": 5.51}, {"from": "E", "to": "F", "in which": "an atom of Ta moves 0.66 Å and an atom of Ta moves 0.58 Å", "top, eV": 5.51}, {"from": "F", "to": "F", "in which": "an atom of N moves 0.5 Å, an atom of N moves 0.5 Å, the guest moves 0.45 Å and an atom of Ta moves 0.43 Å", "top, eV": 5.49}, {"from": "F", "to": "E", "in which": "an atom of Ta moves 0.66 Å and an atom of Ta moves 0.58 Å", "top, eV": 5.51}, {"from": "E", "to": "D", "in which": "an atom of N moves 1.48 Å", "top, eV": 5.51}, {"from": "D", "to": "C", "top, eV": null, "note": "No saddle was shown to join these forms. The path is a learned potential's or a straight one, which DFT checked only by single points."}, {"from": "C", "to": "A", "top, eV": null, "note": "No saddle was shown to join these forms. The path is a learned potential's or a straight one, which DFT checked only by single points."}]}, "notes_on_the_results": {"doubts": ["The fixed cell holds 0.80 eV of strain with the lowest interstitial, and in a larger one its energy would probably be lower by half of that or more.", "The fixed cell holds 1.08 eV of strain with the highest saddle, and in a larger one its energy would probably be lower by half of that or more.", "The fixed cell holds 1.12 eV of strain with the highest saddle of a further direction, and in a larger one its energy would probably be lower by half of that or more.", "At a limiting saddle it's mostly the host's atoms that move, so its prefactor assumes a quantum of 20 meV for them.", "So high a barrier has many rival paths, and may be too high."]}, "run_times": ["a perfect crystal, relaxed in r²SCAN in VASP, 3 runs (1 to 2 atoms): 60 to 240 s each on 32 vCPUs (AMD EPYC, Intel Xeon).", "a perfect crystal, relaxed in PBEsol in VASP, 2 runs (1 to 2 atoms): 65 to 66 s each on 32 vCPUs (AMD EPYC, Intel Xeon).", "a perfect crystal, relaxed in RPBE in VASP, 2 runs (1 to 2 atoms): 53 to 106 s each on 32 vCPUs (AMD EPYC).", "a perfect crystal, relaxed in r²SCAN+rVV10 in VASP, 2 runs (1 to 2 atoms): 73 to 127 s each on 32 vCPUs (AMD EPYC).", "a reference gas, relaxed in r²SCAN in VASP, with its vibrations, 4 runs (2 atoms): 191 to 381 s each on 16 vCPUs (AMD EPYC, Intel Xeon).", "a reference gas, relaxed in PBEsol in VASP, with its vibrations, 4 runs (2 atoms): 65 to 195 s each on 16 vCPUs (AMD EPYC).", "a reference gas, relaxed in RPBE in VASP, with its vibrations, 4 runs (2 atoms): 65 to 185 s each on 16 vCPUs (AMD EPYC).", "a reference gas, relaxed in r²SCAN+rVV10 in VASP, with its vibrations, 4 runs (2 atoms): 435 to 1,448 s each on 16 vCPUs (AMD EPYC, Intel Xeon).", "single points in r²SCAN and r²SCAN+rVV10 in VASP, with Bader charges by critic2, and r²SCAN's levels on the fine mesh, 6 runs (128 to 129 atoms): 2,767 to 9,267 s each on 32 vCPUs (AMD EPYC, Intel Xeon).", "a PBEsol single point in VASP, on the coarse mesh, 6 runs (128 to 129 atoms): 758 to 1,089 s each on 16 vCPUs (AMD EPYC, Intel Xeon).", "a RPBE single point in VASP, on the coarse mesh, 6 runs (128 to 129 atoms): 718 to 1,751 s each on 16 vCPUs (AMD EPYC, Intel Xeon).", "a search for forms and paths with the learned potential PET-OMat-S 1.0, which only proposes structures (129 atoms): 3,473 s on 8 vCPUs (AMD EPYC).", "a search for forms and paths with the learned potential PET-MAD-S 1.6, which only proposes structures (129 atoms): 3,308 s on 8 vCPUs (Intel Xeon).", "the choice of the next runs, with any further paths from the learned potential PET-OMat-S 1.0, 19 runs: 3 to 479 s each on 4 vCPUs (AMD EPYC, Intel Xeon).", "a r²SCAN single point in VASP, to screen a proposed structure, 85 runs (129 atoms): 344 to 1,231 s each on 16 vCPUs (AMD EPYC, Intel Xeon).", "a r²SCAN relaxation in VASP, with the guest's force constants, 2 runs (129 atoms): 1,961 to 2,074 s each on 32 vCPUs (AMD EPYC, Intel Xeon).", "a r²SCAN search for a saddle in VASP, with the guest's force constants and a descent to its ends, 8 runs (129 atoms): 3,474 to 11,943 s each on 32 vCPUs (AMD EPYC, Intel Xeon).", "a r²SCAN search for a saddle in VASP, from an elastic band, with the guest's force constants and a descent to its ends, 2 runs (129 atoms): 11,316 to 18,946 s each on 32 vCPUs (AMD EPYC).", "PBEsol single points in VASP, with and without spin, 2 runs (129 atoms): 2,180 to 2,287 s each on 16 vCPUs (AMD EPYC)."]}